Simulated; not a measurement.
{"material": "C2/c Ta₂O₅(100) on Fdd2 PtF₄(100)", "family": "junctions of semiconductors and insulators", "design": {"substrate": "PtF4", "film": "Ta2O5", "fit": 1}, "method": "One abrupt interface between two stoichiometric slabs in vacuum, at 0 K, with the film strained to the substrate. Indices are on the axes of each space group's standard setting. Each crystal was relaxed beforehand in r²SCAN+rVV10 in VASP. The learned potential PET-MAD ranked its faces and endings, and with D3 chose the arrangement, and but for magnetic metals and some other magnets set the film's thinning and inner displacements and each slab's far face, which DFT holds as they are. r²SCAN+rVV10 in our DFT code (PAW, 480 eV, dipole correction) relaxed up to 6 Å on each side of the interface, and the same atoms of each slab alone, for up to three pairs of endings. The values are those of the pair with the highest work of separation less the cost of its two cuts, which is the potential's less what the bare slabs gain in DFT. Band edges are those of the unstrained bulk crystals in HSE06, plus any spin–orbit shift from r²SCAN in VASP, lined up by the atoms' potentials in each slab's middle, and followed to the interface along any field there.", "check_against_measurements": {"summary": "The valence offsets were compared with published measurements on 103 pairs, whatever face was measured, and the conduction offsets on 40, many of them derived from measured gaps. They were 0.91 and 0.93 eV off (root mean square). Half of the valence offsets were within 0.38 eV, but 19 missed by over 1 eV, and the worst by 3.9 eV. Sorted afterwards, those with a face that is said to be made neutral by a partly filled plane, or with a warning of a field, did no better than predicting no change, and those with a gap of over 6 eV were about 1.2 eV off. The work and the dipole are unchecked. About a fifth of the library was added after this comparison: most of its magnets, ordered alloys and semimetals, every crystal of over 24 atoms, and those with Pr, Nd or a noble gas.", "properties": {"valence offset": {"bar": "missed, with a mean error in a change of 0.92 eV, against a bar of 0.35 and 1.76 for predicting no change", "least_change_taken_as_resolved": "0.95 eV"}, "conduction offset": {"bar": "missed, with a mean error in a change of 0.70 eV, against a bar of 0.35 and 1.42 for predicting no change", "least_change_taken_as_resolved": "0.95 eV"}}}, "known_limit": "Our DFT code often warns that a k-mesh, which is shifted off Γ, lacks the crystal's symmetry. For 107 bulk crystals with that warning, the HSE06 gaps were within 0.1 eV of VASP's. Its effect on the slabs is untested.", "warnings": ["This is the B form of Ta₂O₅, which is made under pressure, and not the form of usual films.", "Nothing tests how far the two crystals would react in time, or whether this interface could be grown. Other faces, endings or oxygen contents can give very different values."], "caution": "Some of these results are doubtful; see the notes after them.", "substrate": {"formula": "PtF4", "space_group": "Fdd2", "lattice_lengths_A": [9.236, 9.595, 5.534], "face": "(100)", "cells_in_the_ending": 1, "outer_planes_before_relaxing": "F₂, Pt at 1.2 Å, F₄ at 2.3 Å (the cut goes through a plane of F₄, and leaves it partly filled, with F₂)", "on_the_relaxed_bare_face": "each element's outermost atom lies at a depth of 0.0 Å for F and 1.4 Å for Pt", "hse06_gap_eV": 3.3, "r2scan_rvv10_gap_without_spin_orbit_coupling_eV": 1.82, "spin_orbit_coupling_included": true, "bare_ionisation_energy_eV": 11.73, "bare_electron_affinity_eV": 8.43}, "film": {"formula": "Ta2O5", "space_group": "C2/c", "lattice_lengths_A": [12.798, 4.838, 5.511], "face": "(100)", "cells_in_the_ending": 1, "outer_planes_before_relaxing": "O₂, Ta₂ at 0.8 Å, O₂ at 1.2 Å, O₂ at 2.5 Å", "on_the_relaxed_bare_face": "each element's outermost atom lies at a depth of 0.0 Å for O and 0.8 Å for Ta", "note": "The lattice lengths are the unstrained crystal's, and the bare levels the strained film's.", "hse06_gap_eV": 4.69, "r2scan_rvv10_gap_without_spin_orbit_coupling_eV": 3.68, "spin_orbit_coupling_included": true, "bare_ionisation_energy_eV": 8.85, "bare_electron_affinity_eV": 4.16}, "fit": "2 cells of Ta₂O₅(100) on 2 of PtF₄(100), with [001] along [001], in 53.1 Å² and 164 atoms; the film is strained by +0.4% and −0.8% in the plane and +0.2% along its normal", "values": {"valence_offset_eV": -0.27, "conduction_offset_eV": 1.11, "work_of_separation_J_per_m2": 1.0, "shortest_distance_across_A": 2.07, "interface_dipole_eV": -3.15, "alignment": "straddling (type I), with the lower conduction edge in PtF₄ and the higher valence edge in PtF₄"}, "standard_errors": {}, "definitions": {"valence_offset_eV": "The film's valence edge less the substrate's.", "conduction_offset_eV": "The film's conduction edge less the substrate's.", "work_of_separation_J_per_m2": "The energy to part the interface into two relaxed slabs, with the film still strained.", "shortest_distance_across_A": "The shortest distance between an atom of the substrate and one of the film.", "interface_dipole_eV": "How far joining raises the film's levels against the substrate's, from where a common vacuum level puts them."}, "search": ["the learned potential PET-MAD, with D3's dispersion, relaxed 32 placings, and has a work of separation of 0.88 J/m² for this one", "PtF₄ ends, before relaxing and in one cell of its face, in F₂, Pt at 1.2 Å, F₄ at 2.3 Å (the cut goes through a plane of F₄, and leaves it partly filled, with F₂)", "Ta₂O₅ ends, before relaxing and in one cell of its face, in O₂, Ta₂ at 0.8 Å, O₂ at 1.2 Å, O₂ at 2.5 Å"], "other_endings": [], "bonding": "shortest distance across 2.07 Å (O–Pt, the film's atom first); contacts within 1.17 times their covalent radii and 0.7 Å of both atoms' shortest: O–Pt 3.8 per nm² at 2.07–2.11 Å, Ta–F 5.6 per nm² at 2.13–2.19 Å", "structure": {"cell_A": [[5.534, 0.0, 0.0], [0.0, 9.595, 0.0], [0.0, 0.0, 50.4]], "symbols": "F F Pt F F F F Pt F F F F Pt F F F F Pt F F F F Pt F F F F Pt F F F F Pt F F F F Pt F F F F Pt F F F F Pt F F F F Pt F F F F Pt F F F F Pt F F F F Pt F F F F Pt F F F F Pt F F O O Ta Ta O O O O O O Ta Ta O O O O Ta Ta O O O O O O Ta Ta O O O O Ta Ta O O O O O O Ta Ta O O O O Ta Ta O O O O O O Ta Ta O O O O Ta Ta O O O O O O Ta Ta O O O O Ta Ta O O O O O O Ta Ta O O", "substrate_atoms": 80, "positions_from_the_learned_potential_A": [[3.14, 0.11, 6.62], [1.68, 2.53, 6.9], [3.95, 8.76, 8.0], [0.04, 0.1, 7.7], [3.32, 0.69, 9.17], [2.09, 2.95, 9.46], [4.89, 3.02, 8.38], [3.94, 2.36, 10.02], [0.02, 1.65, 10.69], [2.77, 1.69, 11.54], [4.18, 4.07, 11.09], [1.32, 4.08, 11.46], [2.74, 0.0, 12.55], [4.01, 0.8, 13.69], [1.26, 0.81, 13.69], [5.41, 3.21, 13.72], [2.63, 3.2, 13.72], [1.35, 2.4, 14.86], [2.63, 1.6, 16.0], [5.41, 1.59, 16.0], [1.26, 3.98, 16.03], [4.01, 4.0, 16.03], [5.5, 0.0, 17.17], [1.25, 0.8, 18.31], [4.03, 0.81, 18.31], [2.65, 3.21, 18.33], [5.4, 3.2, 18.34], [4.12, 2.4, 19.48], [5.41, 1.63, 20.61], [2.65, 1.55, 20.62], [4.06, 3.97, 20.63], [1.29, 4.01, 20.58], [2.77, 0.06, 21.89], [4.15, 0.86, 22.9], [1.65, 1.03, 23.36], [0.2, 3.25, 23.13], [2.78, 3.35, 22.56], [1.92, 2.86, 24.16], [3.85, 2.96, 24.81], [2.08, 4.69, 24.87], [0.37, 4.91, 6.62], [4.44, 7.33, 6.9], [1.18, 3.96, 8.0], [2.81, 4.9, 7.7], [0.55, 5.49, 9.17], [4.86, 7.75, 9.46], [2.12, 7.82, 8.38], [1.17, 7.16, 10.02], [2.78, 6.45, 10.69], [0.01, 6.48, 11.54], [1.42, 8.86, 11.09], [4.09, 8.88, 11.46], [5.5, 4.8, 12.55], [1.25, 5.6, 13.69], [4.03, 5.61, 13.69], [2.65, 8.01, 13.72], [5.4, 8.0, 13.72], [4.12, 7.2, 14.86], [5.4, 6.39, 16.0], [2.65, 6.38, 16.0], [4.03, 8.78, 16.03], [1.25, 8.79, 16.03], [2.74, 4.8, 17.17], [4.01, 5.6, 18.31], [1.26, 5.61, 18.31], [5.41, 8.01, 18.33], [2.63, 8.0, 18.34], [1.35, 7.2, 19.48], [2.67, 6.41, 20.54], [5.38, 6.25, 20.49], [1.29, 8.75, 20.74], [3.88, 8.82, 20.63], [0.02, 4.75, 21.75], [1.39, 5.66, 22.64], [3.95, 5.52, 22.82], [2.7, 8.19, 23.24], [5.24, 7.72, 22.58], [4.2, 7.05, 24.02], [5.49, 5.82, 24.64], [4.61, 8.67, 25.06], [3.76, 6.59, 43.77], [0.99, 2.06, 43.78], [5.26, 5.66, 42.95], [2.49, 2.99, 42.95], [1.25, 4.46, 42.93], [4.02, 4.19, 42.93], [2.39, 2.4, 41.16], [5.16, 6.26, 41.16], [0.52, 4.05, 39.83], [3.28, 4.61, 39.82], [2.04, 3.11, 39.43], [4.81, 5.54, 39.43], [3.85, 2.28, 38.61], [1.08, 6.39, 38.61], [2.15, 3.98, 37.51], [4.93, 4.67, 37.51], [3.97, 3.14, 36.69], [1.19, 5.5, 36.69], [5.5, 2.22, 36.3], [2.73, 6.44, 36.3], [0.8, 4.8, 34.95], [3.61, 3.86, 34.96], [4.45, 6.45, 33.61], [1.69, 2.21, 33.61], [0.45, 5.52, 33.21], [3.23, 3.16, 33.22], [2.26, 4.68, 32.4], [5.02, 3.99, 32.39], [0.57, 6.39, 31.29], [3.34, 2.28, 31.3], [2.36, 5.55, 30.42], [5.12, 3.1, 30.42], [3.9, 4.6, 30.1], [1.13, 4.06, 30.11], [4.87, 2.51, 28.64], [2.07, 6.11, 28.64], [3.28, 4.23, 27.15], [0.48, 4.38, 26.91], [4.6, 3.04, 26.8], [1.85, 5.65, 26.78], [0.9, 2.06, 25.85], [3.36, 6.67, 25.88], [3.76, 1.79, 43.77], [0.99, 6.86, 43.78], [5.26, 0.86, 42.95], [2.49, 7.79, 42.95], [1.25, 9.26, 42.93], [4.02, 8.99, 42.93], [2.39, 7.2, 41.16], [5.16, 1.46, 41.16], [0.52, 8.85, 39.83], [3.28, 9.41, 39.82], [2.04, 7.91, 39.43], [4.81, 0.75, 39.43], [3.85, 7.08, 38.61], [1.08, 1.59, 38.61], [2.15, 8.78, 37.51], [4.93, 9.47, 37.51], [3.97, 7.93, 36.69], [1.19, 0.7, 36.69], [5.5, 7.01, 36.3], [2.73, 1.64, 36.3], [0.8, 0.01, 34.95], [3.61, 8.65, 34.96], [4.45, 1.65, 33.61], [1.69, 7.01, 33.61], [0.45, 0.73, 33.21], [3.23, 7.96, 33.22], [2.26, 9.47, 32.4], [5.02, 8.78, 32.39], [0.55, 1.58, 31.3], [3.32, 7.08, 31.3], [2.37, 0.74, 30.53], [5.13, 7.92, 30.49], [3.92, 9.45, 30.08], [1.15, 8.83, 30.07], [4.66, 7.22, 28.8], [1.94, 1.55, 28.85], [2.75, 8.77, 27.28], [0.04, 9.54, 27.33], [4.55, 8.01, 27.07], [1.82, 0.81, 27.14], [0.62, 7.07, 26.59], [3.48, 1.48, 26.59]], "relaxed_positions_A": [[3.14, 0.11, 6.62], [1.68, 2.53, 6.9], [3.95, 8.76, 8.0], [0.04, 0.1, 7.7], [3.32, 0.69, 9.17], [2.09, 2.95, 9.46], [4.89, 3.02, 8.38], [3.94, 2.36, 10.02], [0.02, 1.65, 10.69], [2.77, 1.69, 11.54], [4.18, 4.07, 11.09], [1.32, 4.08, 11.46], [2.74, 0.0, 12.55], [4.01, 0.8, 13.69], [1.26, 0.81, 13.69], [5.41, 3.21, 13.72], [2.63, 3.2, 13.72], [1.35, 2.4, 14.86], [2.63, 1.6, 16.0], [5.41, 1.59, 16.0], [1.26, 3.98, 16.03], [4.01, 4.0, 16.03], [5.5, 0.0, 17.17], [1.25, 0.8, 18.31], [4.03, 0.81, 18.31], [2.65, 3.21, 18.33], [5.4, 3.2, 18.34], [4.12, 2.4, 19.48], [5.4, 1.62, 20.61], [2.66, 1.55, 20.6], [4.07, 3.97, 20.62], [1.29, 4.01, 20.57], [2.78, 0.06, 21.88], [4.14, 0.86, 22.89], [1.64, 1.04, 23.32], [0.19, 3.25, 23.11], [2.77, 3.35, 22.53], [1.91, 2.86, 24.13], [3.81, 2.96, 24.75], [2.07, 4.67, 24.83], [0.37, 4.91, 6.62], [4.44, 7.33, 6.9], [1.18, 3.96, 8.0], [2.81, 4.9, 7.7], [0.55, 5.49, 9.17], [4.86, 7.75, 9.46], [2.12, 7.82, 8.38], [1.17, 7.16, 10.02], [2.78, 6.45, 10.69], [0.01, 6.48, 11.54], [1.42, 8.86, 11.09], [4.09, 8.88, 11.46], [5.5, 4.8, 12.55], [1.25, 5.6, 13.69], [4.03, 5.61, 13.69], [2.65, 8.01, 13.72], [5.4, 8.0, 13.72], [4.12, 7.2, 14.86], [5.4, 6.39, 16.0], [2.65, 6.38, 16.0], [4.03, 8.78, 16.03], [1.25, 8.79, 16.03], [2.74, 4.8, 17.17], [4.01, 5.6, 18.31], [1.26, 5.61, 18.31], [5.41, 8.01, 18.33], [2.63, 8.0, 18.34], [1.35, 7.2, 19.48], [2.67, 6.41, 20.54], [5.39, 6.24, 20.47], [1.3, 8.75, 20.73], [3.87, 8.82, 20.61], [0.03, 4.76, 21.74], [1.4, 5.67, 22.63], [3.96, 5.52, 22.8], [2.69, 8.19, 23.22], [5.21, 7.72, 22.53], [4.2, 7.05, 23.99], [5.47, 5.8, 24.6], [4.59, 8.67, 25.02], [3.75, 6.58, 43.74], [0.99, 2.06, 43.74], [5.25, 5.66, 42.92], [2.48, 2.99, 42.91], [1.24, 4.46, 42.89], [4.01, 4.18, 42.89], [2.39, 2.4, 41.12], [5.16, 6.25, 41.13], [0.51, 4.05, 39.8], [3.27, 4.6, 39.79], [2.04, 3.11, 39.39], [4.81, 5.54, 39.39], [3.84, 2.27, 38.58], [1.07, 6.38, 38.57], [2.15, 3.98, 37.47], [4.92, 4.67, 37.47], [3.96, 3.13, 36.65], [1.18, 5.5, 36.65], [5.49, 2.21, 36.26], [2.72, 6.44, 36.27], [0.79, 4.8, 34.92], [3.6, 3.85, 34.92], [4.44, 6.44, 33.57], [1.68, 2.21, 33.57], [0.44, 5.52, 33.18], [3.22, 3.16, 33.18], [2.25, 4.67, 32.36], [5.01, 3.98, 32.36], [0.56, 6.39, 31.25], [3.33, 2.28, 31.26], [2.35, 5.55, 30.4], [5.12, 3.1, 30.4], [3.89, 4.6, 30.05], [1.12, 4.06, 30.07], [4.87, 2.49, 28.61], [2.05, 6.12, 28.61], [3.28, 4.23, 27.12], [0.48, 4.39, 26.87], [4.6, 3.03, 26.79], [1.85, 5.65, 26.76], [0.9, 2.07, 25.81], [3.36, 6.65, 25.83], [3.75, 1.79, 43.74], [0.99, 6.86, 43.74], [5.25, 0.86, 42.92], [2.48, 7.79, 42.91], [1.24, 9.26, 42.89], [4.01, 8.98, 42.89], [2.39, 7.2, 41.12], [5.16, 1.45, 41.13], [0.51, 8.85, 39.8], [3.27, 9.4, 39.79], [2.04, 7.91, 39.39], [4.81, 0.74, 39.39], [3.84, 7.07, 38.58], [1.07, 1.58, 38.57], [2.15, 8.78, 37.47], [4.92, 9.47, 37.47], [3.96, 7.93, 36.65], [1.18, 0.7, 36.65], [5.49, 7.01, 36.26], [2.72, 1.64, 36.27], [0.79, 0.0, 34.92], [3.6, 8.65, 34.92], [4.44, 1.64, 33.57], [1.68, 7.01, 33.57], [0.44, 0.72, 33.18], [3.22, 7.95, 33.18], [2.25, 9.47, 32.36], [5.01, 8.78, 32.36], [0.54, 1.58, 31.26], [3.31, 7.08, 31.26], [2.36, 0.74, 30.49], [5.12, 7.91, 30.46], [3.9, 9.44, 30.05], [1.13, 8.83, 30.03], [4.66, 7.21, 28.76], [1.94, 1.55, 28.8], [2.74, 8.76, 27.24], [0.03, 9.55, 27.29], [4.56, 8.0, 27.03], [1.82, 0.8, 27.1], [0.62, 7.07, 26.53], [3.47, 1.49, 26.53]], "largest_force_eV_per_A": 0.089}, "notes_on_the_results": {"warnings": ["The slab of PtF₄ carries a field, by which its levels are put 0.19 eV higher at the interface than in its middle. The values are less sure for that.", "Alone, the slab of PtF₄ has states deep in its gap, as a face that isn't fully reconstructed does. Its bare levels, the dipole and the work may therefore be far from a real surface's, and so may the line-up where the crystals hardly bond.", "The joined cell has rearranged, moving an atom of F in PtF₄ by 1.9 Å, and another search could end elsewhere.", "Alone, the slab of PtF₄ has rearranged, moving an atom of F by 2.1 Å. Its bare levels are that slab's, and the work is measured against it."]}, "run_times": ["structure search with the learned potential PET-MAD and D3 (164 atoms): 640 s on 16 vCPUs (AMD EPYC).", "r²SCAN+rVV10 potentials and edges of a bulk crystal in our DFT code, 2 runs (10 to 14 atoms): 9 to 12 s each on 16 vCPUs (AMD EPYC, Intel Xeon).", "HSE06 band edges of a bulk crystal in our DFT code, 2 runs (10 to 14 atoms): 10 to 19 s each on 16 vCPUs (AMD EPYC).", "r²SCAN+rVV10 relaxation of a slab in our DFT code, 3 runs (80 to 164 atoms): 111 to 1,335 s each on 16 vCPUs (Intel Xeon).", "r²SCAN+rVV10 single point of a slab in our DFT code, 3 runs (80 to 164 atoms): 28 to 501 s each on 16 vCPUs (AMD EPYC, Intel Xeon)."]}